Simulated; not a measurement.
{"formula": "La5Sn3Se", "space_group": "P6_3/mcm", "property": "orbital make-up of the electronic states", "method": {"name": "r²SCAN, with Löwdin's projections of the states", "program": "our DFT code", "known_error": "In our tests on 61 crystals, our DFT code and VASP agreed within 0.05 eV on a centre and 1 point on a share nine times in ten, but another choice of orbitals often changes a share by 10 to 60% of itself, and typically moves a centre by 0.1 eV, or by 0.3 for an early metal's d and 0.7 for a metal's p."}, "notes": ["Our DFT code projects the states on free atoms' orbitals, made orthogonal by Löwdin's method, and our own script averages over energy, so counts and shares are approximate.", "A shell's centre is the mean energy of the middle 80% of its filled states, over all its element's atoms, and its marks are the means around their 10% and 90% points. Its count includes its share of the bonds, so a formally empty shell has one too.", "Energies are from the Fermi level, and states are counted down to −12 eV, or −17 for La 5d, Sn 5s, Sn 5p and Se 4p. A shell may have gaps between its marks, so its centre is a mean and needn't be a level. Weight in a distant band can pull a mark far out, and the centre too.", "Densities of states are of both spins, and are converged to about 5%, except beside narrow peaks and in dips. Those at the Fermi level are averaged over about 0.1 eV, so beside a steep edge they take in its tail.", "The rest of the states lies in shells that aren't named, such as most elements' outer s, or in no orbital, as between the atoms. Most metals' empty p shells aren't projected on, so their neighbours' counts and shares take in part of that weight.", "The d shell of La is wide enough to take in part of the neighbours' states, so its weight in the filled states and at the Fermi level can be too high.", "The f shell of La is empty in the free atom, so its count is mixed in from other states, and its weight in the filled states and at the Fermi level depends much on the projection.", "These states are calculated without spin–orbit coupling, which would split Se 4p and Sn 5p."], "caution": "The crystal's structure or ground state is in some doubt; see the notes after the results.", "structure": {"cell": {"a": 9.644, "c": 7.205}, "sites": [["La", "4d", "1/3", "2/3", 0], ["La", "6g", 0.252, 0, 0.25], ["Sn", "6g", 0.6055, 0, 0.25], ["Se", "2b", 0, 0, 0]], "relaxed_in": "r²SCAN", "starting_structure": "a guess, made by putting other elements into another crystal's structure, and relaxing or resizing it with learned potentials"}, "values": {"filled_shells": {"La 5d": {"electrons_per_atom": 2.0, "centre_eV": -2.0, "lower_mark_eV": -6.0, "upper_mark_eV": -0.4}, "La 4f": {"electrons_per_atom": 0.1, "centre_eV": -1.45, "lower_mark_eV": -4.3, "upper_mark_eV": -0.4}, "Sn 5s": {"electrons_per_atom": 1.4, "centre_eV": -6.86, "lower_mark_eV": -7.3, "upper_mark_eV": -5.9}, "Sn 5p": {"electrons_per_atom": 3.0, "centre_eV": -1.47, "lower_mark_eV": -2.4, "upper_mark_eV": -0.7}, "Se 4p": {"electrons_per_atom": 4.4, "centre_eV": -4.03, "lower_mark_eV": -4.7, "upper_mark_eV": -2.6}}, "states_at_the_fermi_level_per_eV_per_atom": 0.47, "mean_states_per_eV_per_atom_in_ranges_from_the_fermi_level": {"−1.5 to 0 eV": 0.79, "−0.3 to 0 eV": 0.36, "0 to 0.3 eV": 0.78, "0 to 1.5 eV": 0.93}, "shares_at_the_fermi_level_percent": {"La 5d": 82, "Sn 5p": 6, "La 4f": 6, "Se 4p": 1, "the rest": 4}, "states_at_the_fermi_level_per_eV_per_atom_of_its_element": {"La 5d": 0.69, "La 4f": 0.05, "Sn 5s": 0.006, "Sn 5p": 0.087, "Se 4p": 0.031}}, "ground_state": {"method": "r²SCAN", "program": "our DFT code", "energy_above_hull_meV_per_atom": 0, "magnetic_order": "ferromagnetic"}, "notes_on_the_results": {"notes": ["Within 1.5 eV of the Fermi level the density of states, per eV and atom and averaged over about 0.1 eV, is highest (2.30) at the upper end of that range. Within 1.5 eV of the Fermi level it is lowest (0.21) at −0.35 eV.", "The remaining notes are on the crystal's structure and ground state.", "DFT often gives a metal weak moments that the real one lacks, so this one's may not be real."]}, "run_times": {"this_property": ["Our DFT code, r²SCAN single point with density of states (18 atoms, 5×5×5 k-mesh, 576-point k-mesh for the density of states, spin-polarised): 1.8 min on 16 vCPUs (AMD EPYC)."]}}